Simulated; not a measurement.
{"formula": "Fr2AgInBr6", "space_group": "Fm-3m", "property": "orbital make-up of the electronic states", "method": {"name": "r²SCAN+rVV10, with Löwdin's projections of the states", "program": "our DFT code", "known_error": "In our tests on 61 crystals, our DFT code and VASP agreed within 0.05 eV on a centre and 1 point on a share nine times in ten, but another choice of orbitals often changes a share by 10 to 60% of itself, and typically moves a centre by 0.1 eV, or by 0.3 for an early metal's d and 0.7 for a metal's p."}, "notes": ["Our DFT code projects the states on free atoms' orbitals, made orthogonal by Löwdin's method, and our own script averages over energy, so counts and shares are approximate.", "A shell's centre is the mean energy of the middle 80% of its filled states, over all its element's atoms, and its marks are the means around their 10% and 90% points. Its count includes its share of the bonds, so a formally empty shell has one too.", "Energies are from the valence-band top, and states are counted down to −12 eV, or −17 for In 5s, In 5p and Br 4p. A shell may have gaps between its marks, so its centre is a mean and needn't be a level. Weight in a distant band can pull a mark far out, and the centre too.", "The shares of the highest filled and the lowest empty state are means over any states that are degenerate with them. Those within 0.3 eV can differ, since a flatter band nearby can outweigh that state.", "These states are calculated without spin–orbit coupling, which would split Br 4p and In 5p.", "The remaining notes are on the crystal's structure and ground state.", "Nearly all the compounds of Fr from which the hull is built are copies of like elements' compounds, so a missing competing phase is likelier than usual.", "r²SCAN+rVV10 puts Cu's and Ag's filled d levels too high, so such a compound's gap is typically 1 to 2 eV too narrow, and can close."], "caution": "Some of these results are doubtful; see the notes after them.", "structure": {"cell": {"a": 11.006}, "sites": [["Fr", "8c", 0.25, 0.25, 0.25], ["Ag", "4a", 0, 0, 0], ["In", "4b", 0.5, 0.5, 0.5], ["Br", "24e", 0.2554, 0, 0]], "relaxed_in": "r²SCAN+rVV10", "starting_structure": "a guess, made by putting other elements into another crystal's structure, with its cell estimated from like compounds, by learned potentials and a fit to DFT's volumes"}, "values": {"filled_shells": {"Ag 4d": {"electrons_per_atom": 9.9, "centre_eV": -2.38, "lower_mark_eV": -3.5, "upper_mark_eV": -0.8}, "In 5s": {"electrons_per_atom": 0.9, "centre_eV": -6.17, "lower_mark_eV": -13.6, "upper_mark_eV": -3.0}, "In 5p": {"electrons_per_atom": 1.5, "centre_eV": null, "lower_mark_eV": null, "upper_mark_eV": -1.6}, "Br 4p": {"electrons_per_atom": 5.5, "centre_eV": -1.79, "lower_mark_eV": -4.0, "upper_mark_eV": -0.8}}, "shares_within_0.3_eV_of_the_valence_band_top_percent": {"Br 4p": 65, "Ag 4d": 32, "In 5p": 1, "the rest": 2}, "shares_within_0.3_eV_of_the_conduction_band_bottom_percent": {"In 5s": 41, "Br 4p": 16, "the rest": 42}, "shares_of_the_highest_filled_state_percent": {"Br 4p": 66, "Ag 4d": 32, "the rest": 2}, "shares_of_the_lowest_empty_state_percent": {"In 5s": 43, "Br 4p": 10, "the rest": 47}}, "ground_state": {"method": "r²SCAN+rVV10", "program": "our DFT code", "energy_above_hull_meV_per_atom": 0, "magnetic_order": "none"}, "notes_on_the_results": {"notes": ["Part of In 5p lies far down, among the s bands, which pull its lower mark down to −14.2 eV, and can pull its centre too, which comes out at −6.95 eV, so neither is given as a value.", "The rest of the states lies in shells that aren't named, such as most elements' outer s, or in no orbital, as between the atoms. At the conduction-band bottom it is so large that the named shells are a poor description. Most metals' empty p shells aren't projected on, so their neighbours' counts and shares take in part of that weight."]}, "run_times": {"this_property": ["Our DFT code, r²SCAN+rVV10 single point with density of states (10 atoms, 5×5×5 k-mesh, 9×9×9 k-mesh for the density of states): 8 s on 16 vCPUs (AMD EPYC)."]}}